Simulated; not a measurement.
{"material": "Pbam Ti₉Se₂(010) on Fm-3m GeTe(100)", "family": "metals on semiconductors and insulators", "design": {"substrate": "GeTe Fm-3m", "film": "Ti9Se2", "fit": 1}, "method": "One abrupt interface between two stoichiometric slabs in vacuum, at 0 K, with the film strained to the substrate. Indices are on the axes of each space group's standard setting. Each crystal was relaxed beforehand in r²SCAN+rVV10 in VASP. The learned potential PET-MAD ranked its faces and endings, and with D3 chose the arrangement, and but for magnetic metals and some other magnets set the film's thinning and inner displacements and each slab's far face, which DFT holds as they are. r²SCAN+rVV10 in our DFT code (PAW, 480 eV, dipole correction) relaxed up to 6 Å on each side of the interface, and the same atoms of each slab alone, for up to three pairs of endings. The values are those of the pair with the highest work of separation less the cost of its two cuts, which is the potential's less what the bare slabs gain in DFT. Band edges are those of the unstrained bulk crystals in HSE06, plus any spin–orbit shift from r²SCAN in VASP, lined up by the atoms' potentials in each slab's middle, and followed to the interface along any field there.", "check_against_measurements": {"summary": "The barriers were compared with published measurements on 249 pairs, whatever face was measured and with a pair's two barriers related by its measured gap, and were 0.45 eV off for electrons and 0.53 for holes (root mean square), with the largest misses on wide gaps. Their differences between two substrates under one metal beat predicting none, though for electrons only narrowly without the gaps of over 5 eV, but those between two metals on one substrate didn't: they were 0.44 eV off against 0.38, though 70% of those measured at 0.2 eV or more had the right sign. The works were compared with those of 62 pairs, mostly from liquid drops on ceramics or glass and then raised by 28% (the median by which the solid metals' calculated surface energies exceed their liquids' measured surface tensions), and were 0.76 J/m² too high on average, most of all on nitrides, SiC and diamond, and their differences were worse than predicting none (1.04 against 0.54 J/m²). The dipole is unchecked. Where two metals' barriers were calculated to differ by 0.65 eV or more, the measured difference was typically a third of that, so a ranking of metals is the calculation's, and may not hold in real contacts. The 25 electron barriers that were calculated at 0.6 eV or less, with 1.5 eV or more for holes, were 0.5 eV too low on average. About a fifth of the library was added after this comparison: most of its magnets, ordered alloys and semimetals, every crystal of over 24 atoms, and those with Pr, Nd or a noble gas. Eleven electron barriers with those metals, seven of them Cr's, were then 0.77 eV off, or 0.43 without Cr on BN, which was 2.2 eV too low. Three more were stopped unfinished.", "properties": {"electron barrier": {"bar": "missed, with an error in a change of substrate of 0.63 eV, against a bar of 0.40 and 1.31 for predicting no change", "least_change_taken_as_resolved": "0.65 eV"}, "hole barrier": {"bar": "missed, with an error in a change of substrate of 0.80 eV, against a bar of 0.40 and 1.71 for predicting no change", "least_change_taken_as_resolved": "0.8 eV"}}, "failed": {"a barrier's change between two metals on one substrate": "an error of 0.44 eV, against a bar of 0.40 and 0.38 for predicting no change", "work of separation": "an error in a change of 1.04 J/m², against a bar of 0.45 and 0.54 for predicting no change"}}, "known_limit": "Against measurements of liquid metals on crystals with a gap, this method's works of separation did worse than predicting no change. They are those of ideal, clean faces, and can be many times the measured ones, above all on diamond, SiC and nitrides. Our DFT code often warns that a k-mesh, which is shifted off Γ, lacks the crystal's symmetry. For 107 bulk crystals with that warning, the HSE06 gaps were within 0.1 eV of VASP's. Its effect on the slabs is untested.", "warnings": ["Spin–orbit coupling may close or invert GeTe's gap, which these edges don't allow for, so they may be out by a few tenths of an eV.", "Nothing tests how far the two crystals would react in time, or whether this interface could be grown. Other faces, endings or oxygen contents can give very different values."], "caution": "Some of these results are doubtful; see the notes after them.", "substrate": {"formula": "GeTe", "space_group": "Fm-3m", "lattice_lengths_A": [5.945, 5.945, 5.945], "face": "(100)", "cells_in_the_ending": 1, "outer_planes_before_relaxing": "GeTe, GeTe at 3.0 Å", "on_the_relaxed_bare_face": "each element's outermost atom lies at a depth of 0.0 Å for Te and 0.2 Å for Ge", "hse06_gap_eV": 0.28, "r2scan_rvv10_gap_without_spin_orbit_coupling_eV": 0.12, "spin_orbit_coupling_included": true, "bare_ionisation_energy_eV": 4.31, "bare_electron_affinity_eV": 4.03}, "film": {"formula": "Ti9Se2", "space_group": "Pbam", "lattice_lengths_A": [6.796, 15.381, 3.469], "face": "(010)", "cells_in_the_ending": 1, "outer_planes_before_relaxing": "TiSe, Ti at 1.1 Å, Ti at 2.0 Å, Ti at 2.4 Å", "on_the_relaxed_bare_face": "each element's outermost atom lies at a depth of 0.0 Å for Se and 0.1 Å for Ti", "note": "The lattice lengths are the unstrained crystal's, and the bare levels the strained film's.", "bare_work_function_eV": 3.99}, "fit": "4 cells of Ti₉Se₂(010) on 5 of GeTe(100), with [10-2] along [01-3], in 88.3 Å² and 168 atoms; the film is strained by −2.2% and −4.2% in the plane and +3.3% along its normal", "values": {"electron_barrier_eV": 0.19, "hole_barrier_eV": 0.09, "work_of_separation_J_per_m2": 1.56, "shortest_distance_across_A": 2.55, "interface_dipole_eV": -0.23}, "standard_errors": {"electron_barrier_eV": 0.2, "hole_barrier_eV": 0.2, "interface_dipole_eV": 0.2}, "definitions": {"electron_barrier_eV": "The substrate's conduction edge less the Fermi level.", "hole_barrier_eV": "The Fermi level less the substrate's valence edge.", "work_of_separation_J_per_m2": "The energy to part the interface into two relaxed slabs, with the film still strained.", "shortest_distance_across_A": "The shortest distance between an atom of the substrate and one of the film.", "interface_dipole_eV": "How far joining raises the film's levels against the substrate's, from where a common vacuum level puts them.", "standard_errors": "Rough allowances for tied endings, a field in a slab, charge in r²SCAN's bands or a semimetal's gap on the k-mesh. They aren't statistical, and leave out the method's own error."}, "search": ["the learned potential PET-MAD, with D3's dispersion, relaxed 32 placings, and has a work of separation of 1.61 J/m² for this one", "GeTe ends, before relaxing and in one cell of its face, in GeTe, GeTe at 3.0 Å", "Ti₉Se₂ ends, before relaxing and in one cell of its face, in TiSe, Ti at 1.1 Å, Ti at 2.0 Å, Ti at 2.4 Å"], "other_endings": [], "bonding": "shortest distance across 2.55 Å (Ti–Ge, the film's atom first); contacts within 1.17 times their covalent radii and 0.7 Å of both atoms' shortest: Ti–Ge 11.3 per nm² at 2.55–3.19 Å, Ti–Te 9.1 per nm² at 2.82–3.34 Å", "structure": {"cell_A": [[4.204, 8.407, 0.0], [-8.407, 4.204, 0.0], [0.0, 0.0, 51.2]], "symbols": "Ge Te Ge Te Ge Te Ge Te Ge Te Ge Te Ge Te Ge Te Ge Te Ge Te Ge Te Ge Te Ge Te Ge Te Ge Te Ge Te Ge Te Ge Te Ge Te Ge Te Ge Te Ge Te Ge Te Ge Te Ge Te Ge Te Ge Te Ge Te Ge Te Ge Te Ge Te Ge Te Ge Te Ge Te Ge Te Ge Te Ge Te Ge Te Ge Te Ge Te Ti Se Ti Ti Ti Ti Ti Ti Ti Se Ti Ti Se Ti Ti Ti Ti Ti Ti Ti Se Ti Ti Se Ti Ti Ti Ti Ti Ti Ti Se Ti Ti Se Ti Ti Ti Ti Ti Ti Ti Se Ti Ti Se Ti Ti Ti Ti Ti Ti Ti Se Ti Ti Se Ti Ti Ti Ti Ti Ti Ti Se Ti Ti Se Ti Ti Ti Ti Ti Ti Ti Se Ti Ti Se Ti Ti Ti Ti Ti Ti Ti Se Ti", "substrate_atoms": 80, "positions_from_the_learned_potential_A": [[-2.1, 6.47, 6.88], [-4.2, 4.08, 6.71], [-4.21, 4.3, 9.54], [-2.1, 6.2, 9.66], [-2.1, 6.31, 12.68], [-4.2, 4.2, 12.68], [-4.2, 4.2, 15.66], [-2.1, 6.31, 15.66], [-2.1, 6.31, 18.63], [-4.2, 4.2, 18.63], [-4.2, 4.2, 21.6], [-2.1, 6.31, 21.6], [-2.04, 6.47, 24.49], [-4.19, 4.15, 24.57], [-5.17, 4.25, 28.83], [-2.35, 6.16, 27.48], [-2.1, 10.68, 6.88], [-4.2, 8.29, 6.71], [-4.21, 8.5, 9.54], [-2.1, 10.41, 9.66], [-2.1, 10.51, 12.68], [-4.2, 8.41, 12.68], [-4.2, 8.41, 15.66], [-2.1, 10.51, 15.66], [-2.1, 10.51, 18.63], [-4.2, 8.41, 18.63], [-4.2, 8.41, 21.6], [-2.1, 10.51, 21.6], [-2.03, 10.69, 24.46], [-4.21, 8.34, 24.63], [-4.55, 8.53, 27.46], [-2.13, 10.28, 28.16], [-6.3, 6.47, 6.88], [-4.2, 12.49, 6.71], [-0.0, 0.09, 9.54], [-6.3, 6.2, 9.66], [-6.31, 6.31, 12.68], [0.0, 0.0, 12.68], [0.0, 0.0, 15.66], [-6.31, 6.31, 15.66], [-6.31, 6.31, 18.63], [0.0, 0.0, 18.63], [0.0, 0.0, 21.6], [-6.31, 6.31, 21.6], [-6.33, 6.45, 24.43], [-4.21, 12.54, 24.67], [3.76, 8.45, 27.48], [-6.74, 6.61, 28.49], [2.1, 6.47, 6.88], [0.0, 4.08, 6.71], [-0.0, 4.3, 9.54], [2.1, 6.2, 9.66], [2.1, 6.31, 12.68], [0.0, 4.2, 12.68], [0.0, 4.2, 15.66], [2.1, 6.31, 15.66], [2.1, 6.31, 18.63], [0.0, 4.2, 18.63], [0.0, 4.2, 21.6], [2.1, 6.31, 21.6], [2.01, 6.45, 24.53], [0.0, 4.18, 24.47], [-0.4, 4.18, 27.93], [1.94, 6.37, 27.33], [-2.1, 2.27, 6.88], [0.0, 8.29, 6.71], [-0.0, 8.5, 9.54], [-2.1, 2.0, 9.66], [-2.1, 2.1, 12.68], [0.0, 8.41, 12.68], [0.0, 8.41, 15.66], [-2.1, 2.1, 15.66], [-2.1, 2.1, 18.63], [0.0, 8.41, 18.63], [0.0, 8.41, 21.6], [-2.1, 2.1, 21.6], [-2.1, 2.31, 24.51], [0.01, 8.36, 24.53], [-0.37, 7.3, 28.74], [-2.17, 2.06, 27.42], [0.53, 9.59, 44.44], [-7.14, 5.28, 44.49], [3.07, 8.68, 43.61], [0.26, 2.5, 42.56], [0.75, 7.91, 42.33], [-2.17, 1.68, 41.42], [0.16, 0.71, 40.42], [-0.39, 9.28, 40.15], [2.04, 8.35, 39.14], [-0.39, 7.53, 38.29], [-0.69, 2.16, 38.04], [0.36, 9.52, 36.81], [2.77, 8.58, 36.57], [-7.42, 5.19, 35.71], [-1.44, 1.9, 34.69], [1.16, 8.03, 34.4], [-1.16, 9.13, 33.35], [-0.31, 0.54, 32.43], [1.27, 9.86, 32.29], [-0.11, 7.58, 31.22], [2.22, 8.4, 30.43], [-0.73, 2.19, 30.05], [1.58, 6.44, 44.44], [-1.88, 10.54, 44.49], [-4.28, 9.74, 43.61], [-7.09, 3.55, 42.56], [1.8, 4.76, 42.33], [3.09, 6.94, 41.42], [-2.99, 10.17, 40.42], [0.66, 6.13, 40.15], [-5.32, 9.4, 39.14], [0.66, 4.38, 38.29], [-3.84, 11.62, 38.04], [1.41, 6.37, 36.81], [-4.59, 9.63, 36.57], [-2.16, 10.44, 35.71], [-4.6, 11.39, 34.69], [2.27, 4.9, 34.49], [0.01, 5.74, 33.31], [-3.49, 10.1, 32.47], [2.35, 6.65, 32.28], [0.94, 4.32, 30.86], [-5.03, 9.45, 30.41], [-3.81, 11.68, 30.03], [-5.77, 7.49, 44.44], [-0.83, 7.39, 44.49], [-3.23, 6.58, 43.61], [-1.84, 8.8, 42.56], [-5.55, 5.81, 42.33], [-4.27, 7.99, 41.42], [-1.94, 7.01, 40.42], [-6.7, 7.18, 40.15], [-4.27, 6.25, 39.14], [-6.69, 5.43, 38.29], [-2.79, 8.47, 38.04], [-5.94, 7.42, 36.81], [-3.54, 6.48, 36.57], [-1.11, 7.29, 35.71], [-3.54, 8.25, 34.71], [-5.09, 5.99, 34.47], [1.0, 2.72, 33.38], [-2.35, 6.86, 32.66], [-5.01, 7.79, 32.35], [-6.39, 5.49, 31.08], [-3.93, 6.37, 30.59], [-2.6, 8.51, 30.29], [-4.72, 4.33, 44.44], [0.22, 4.23, 44.49], [-2.18, 3.43, 43.61], [-0.79, 5.65, 42.56], [-4.5, 2.65, 42.33], [-3.22, 4.83, 41.42], [-0.89, 3.86, 40.42], [-5.65, 4.02, 40.15], [-3.21, 3.09, 39.14], [-1.44, 10.68, 38.29], [-1.74, 5.31, 38.04], [-4.89, 4.27, 36.81], [-2.49, 3.33, 36.57], [-0.06, 4.14, 35.71], [-2.48, 5.06, 34.72], [-4.04, 2.79, 34.48], [-6.37, 3.82, 33.48], [-1.34, 3.64, 32.5], [-3.95, 4.59, 32.38], [-1.26, 10.93, 31.07], [-3.01, 3.2, 30.47], [-1.61, 5.34, 30.26]], "relaxed_positions_A": [[-2.1, 6.47, 6.88], [-4.2, 4.08, 6.71], [-4.21, 4.3, 9.54], [-2.1, 6.2, 9.66], [-2.1, 6.31, 12.68], [-4.2, 4.2, 12.68], [-4.2, 4.2, 15.66], [-2.1, 6.31, 15.66], [-2.1, 6.31, 18.63], [-4.2, 4.2, 18.63], [-4.2, 4.2, 21.6], [-2.1, 6.31, 21.6], [-2.11, 6.14, 24.53], [-4.2, 4.19, 24.56], [-5.31, 4.34, 28.91], [-2.46, 6.13, 27.54], [-2.1, 10.68, 6.88], [-4.2, 8.29, 6.71], [-4.21, 8.5, 9.54], [-2.1, 10.41, 9.66], [-2.1, 10.51, 12.68], [-4.2, 8.41, 12.68], [-4.2, 8.41, 15.66], [-2.1, 10.51, 15.66], [-2.1, 10.51, 18.63], [-4.2, 8.41, 18.63], [-4.2, 8.41, 21.6], [-2.1, 10.51, 21.6], [-2.07, 10.39, 24.46], [-4.22, 8.4, 24.69], [-4.65, 8.56, 27.55], [-2.3, 10.38, 28.16], [-6.3, 6.47, 6.88], [-4.2, 12.49, 6.71], [-0.0, 0.09, 9.54], [-6.3, 6.2, 9.66], [-6.31, 6.31, 12.68], [0.0, 0.0, 12.68], [0.0, 0.0, 15.66], [-6.31, 6.31, 15.66], [-6.31, 6.31, 18.63], [0.0, 0.0, 18.63], [0.0, 0.0, 21.6], [-6.31, 6.31, 21.6], [-6.33, 6.17, 24.45], [-4.19, 12.6, 24.69], [3.6, 8.48, 27.47], [-6.82, 6.57, 28.4], [2.1, 6.47, 6.88], [0.0, 4.08, 6.71], [-0.0, 4.3, 9.54], [2.1, 6.2, 9.66], [2.1, 6.31, 12.68], [0.0, 4.2, 12.68], [0.0, 4.2, 15.66], [2.1, 6.31, 15.66], [2.1, 6.31, 18.63], [0.0, 4.2, 18.63], [0.0, 4.2, 21.6], [2.1, 6.31, 21.6], [1.97, 6.15, 24.55], [-0.01, 4.17, 24.5], [-0.45, 4.35, 28.05], [1.81, 6.34, 27.34], [-2.1, 2.27, 6.88], [0.0, 8.29, 6.71], [-0.0, 8.5, 9.54], [-2.1, 2.0, 9.66], [-2.1, 2.1, 12.68], [0.0, 8.41, 12.68], [0.0, 8.41, 15.66], [-2.1, 2.1, 15.66], [-2.1, 2.1, 18.63], [0.0, 8.41, 18.63], [0.0, 8.41, 21.6], [-2.1, 2.1, 21.6], [-2.17, 2.0, 24.56], [-0.01, 8.41, 24.55], [-0.59, 7.54, 28.72], [-2.28, 2.12, 27.44], [0.36, 9.7, 44.49], [-7.31, 5.4, 44.55], [2.9, 8.8, 43.66], [0.09, 2.61, 42.61], [0.58, 8.02, 42.38], [-2.34, 1.79, 41.47], [-0.01, 0.82, 40.47], [-0.57, 9.39, 40.2], [1.86, 8.46, 39.19], [-0.56, 7.64, 38.34], [-0.86, 2.27, 38.09], [0.19, 9.63, 36.86], [2.59, 8.69, 36.62], [-7.59, 5.3, 35.77], [-1.58, 2.03, 34.73], [0.94, 8.13, 34.37], [-1.29, 9.33, 33.29], [-0.46, 0.64, 32.45], [1.13, 9.99, 32.29], [-0.26, 7.72, 31.24], [2.08, 8.52, 30.4], [-0.83, 2.29, 30.05], [1.41, 6.55, 44.49], [-2.06, 10.65, 44.55], [-4.46, 9.85, 43.66], [-7.27, 3.66, 42.61], [1.63, 4.87, 42.38], [2.91, 7.05, 41.47], [-3.17, 10.28, 40.47], [0.48, 6.24, 40.2], [-5.49, 9.51, 39.19], [0.49, 4.49, 38.34], [-4.02, 11.73, 38.09], [1.24, 6.48, 36.86], [-4.77, 9.74, 36.62], [-2.34, 10.56, 35.77], [-4.75, 11.52, 34.72], [2.11, 5.02, 34.52], [-0.07, 5.84, 33.26], [-3.64, 10.25, 32.48], [2.19, 6.76, 32.26], [0.8, 4.41, 30.92], [-5.19, 9.56, 30.39], [-3.94, 11.81, 30.01], [-5.95, 7.6, 44.49], [-1.01, 7.5, 44.55], [-3.41, 6.69, 43.66], [-2.02, 8.91, 42.61], [-5.73, 5.92, 42.38], [-4.45, 8.1, 41.47], [-2.12, 7.12, 40.47], [-6.87, 7.29, 40.2], [-4.44, 6.36, 39.19], [-6.87, 5.54, 38.34], [-2.97, 8.58, 38.09], [-6.12, 7.53, 36.86], [-3.72, 6.59, 36.62], [-1.29, 7.4, 35.77], [-3.69, 8.39, 34.75], [-5.23, 6.1, 34.49], [0.86, 2.8, 33.46], [-2.45, 6.99, 32.76], [-5.16, 7.93, 32.39], [-6.54, 5.61, 31.13], [-4.05, 6.51, 30.65], [-2.72, 8.65, 30.35], [-4.9, 4.45, 44.49], [0.04, 4.34, 44.55], [-2.36, 3.54, 43.66], [-0.96, 5.76, 42.61], [-4.68, 2.77, 42.38], [-3.4, 4.94, 41.47], [-1.06, 3.97, 40.47], [-5.82, 4.14, 40.2], [-3.39, 3.21, 39.19], [-1.61, 10.79, 38.34], [-1.91, 5.43, 38.09], [-5.07, 4.38, 36.86], [-2.67, 3.44, 36.62], [-0.24, 4.25, 35.77], [-2.63, 5.17, 34.75], [-4.19, 2.9, 34.51], [-6.56, 3.95, 33.6], [-1.46, 3.75, 32.53], [-4.09, 4.68, 32.41], [-1.41, 11.07, 31.06], [-3.1, 3.33, 30.46], [-1.72, 5.51, 30.34]], "largest_force_eV_per_A": 0.07}, "notes_on_the_results": {"warnings": ["The Fermi level has reached r²SCAN's own valence band, whose carriers hold it back, so the barriers are less sure. The edges are read just behind the relaxed atoms.", "The joined cell has rearranged, moving an atom of Ge in GeTe by 1.8 Å, and another search could end elsewhere."]}, "run_times": ["structure search with the learned potential PET-MAD and D3 (168 atoms): 258 s on 16 vCPUs (AMD EPYC).", "r²SCAN+rVV10 potentials and edges of a bulk crystal in our DFT code (2 atoms): 3 s on 16 vCPUs (AMD EPYC).", "HSE06 band edges of a bulk crystal in our DFT code (2 atoms): 5 s on 16 vCPUs (AMD EPYC).", "r²SCAN+rVV10 relaxation of a slab in our DFT code, 3 runs (80 to 168 atoms): 123 to 3,638 s each on 16 vCPUs (Intel Xeon).", "r²SCAN+rVV10 single point of a slab in our DFT code (168 atoms): 408 s on 60 vCPUs (AMD EPYC).", "r²SCAN+rVV10 single point of a slab in our DFT code, 2 runs (80 to 88 atoms): 160 to 346 s each on 16 vCPUs (Intel Xeon)."]}